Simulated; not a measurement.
{"formula": "Fr5Br4Cl", "space_group": "Immm", "property": "Bader charges", "method": {"name": "r²SCAN+rVV10, with Bader's analysis of the density", "program": "our DFT code", "known_error": "In our tests on over 100 crystals, our DFT code's and VASP's mean charges of an element differed by 0.01 e in the median, and by about 0.3 e at most, in perchlorates, where our DFT code's match a calculation with all the electrons."}, "notes": ["A Bader charge is not an oxidation state: in a salt it's usually smaller, and in an alloy it also counts how the atoms share the space.", "Our own script averages the atoms' charges, and gives any maximum of the density on a bond between two like atoms of a non-metal or metalloid to those atoms.", "The values leave out spin–orbit coupling.", "The remaining notes are on the crystal's structure and ground state.", "Nearly all the compounds of Fr from which the hull is built are copies of like elements' compounds, so a missing competing phase is likelier than usual.", "The gap of a halide in r²SCAN+rVV10 is typically 25 to 35% too narrow, by our tests.", "With spin–orbit coupling a gap in r²SCAN+rVV10 is usually too narrow, so it needn't be nearer the real one than the gap without."], "values": {"mean_charges_e": {"Fr": 0.85, "Br": -0.84, "Cl": -0.87}, "mean_basin_volumes_Å3": {"Fr": 46.1, "Br": 48.1, "Cl": 41.0}}, "structure": {"cell": {"a": 5.161, "b": 7.314, "c": 25.858}, "sites": [["Fr", "2a", 0, 0, 0], ["Fr", "4i", 0, 0, 0.2018], ["Fr", "4i", 0, 0, 0.4056], ["Br", "4j", 0.5, 0, 0.1004], ["Br", "4j", 0.5, 0, 0.3035], ["Cl", "2d", 0.5, 0, 0.5]], "relaxed_in": "r²SCAN+rVV10", "starting_structure": "a guess, made by putting other elements into another crystal's structure, with its cell estimated from like compounds, by learned potentials and a fit to DFT's volumes"}, "ground_state": {"method": "r²SCAN+rVV10", "program": "our DFT code", "energy_above_hull_meV_per_atom": 56, "magnetic_order": "none"}, "notes_on_the_results": {"notes": ["The basins leave out 5% of the cell, where the density is under 0.001 electrons per bohr³."]}, "run_times": {"this_property": ["Our DFT code, r²SCAN+rVV10 single point with Bader charges (10 atoms, 80 k-points): 48 s on 4 vCPUs (Intel Xeon)."]}}